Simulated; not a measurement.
{"property": "nucleation of a metal on a surface: a small cluster, flat against heaped", "metal": "W", "atoms": 4, "substrate": "bare TiC(100)", "series": ["W clusters on bare TiC(100), by the number of atoms", "Clusters of 4 atoms on bare TiC(100), by the metal", "Clusters of 4 W atoms, by the substrate"], "slab": "The slab was cut from the bulk crystal, with 4 atomic layers. The lowest 2 are held at the bulk's places. Its cell has 104 atoms. ", "method": "Plane-wave PAW DFT, with a dipole correction, a 3×3 k-mesh and 0.15 eV of Gaussian smearing, from which the energies are extrapolated to none. r²SCAN+rVV10 (cutoff 450 eV) chose the structures. RPBE (420 eV) and PBEsol (420 eV) relaxed those again wherever they give a value, with no wider search. All are on r²SCAN+rVV10's lattice. In the DFT code each final energy had a search for lower electronic states with collinear spins, which doesn't try every magnetic order. There is no spin–orbit, zero-point or thermal term, and no vibrations were calculated. The free atom is in each method's lowest state, which needn't be the real atom's.", "search": "The learned potentials PET-MAD-S v1.6.0 and PET-OMat-S v1.0.0 (with D3) and a third one relaxed 450 random, grown and altered starts, and any that split or came within 4.3 Å of its periodic image was dropped. r²SCAN+rVV10 at 450 eV on a 2×2 k-mesh shifted off Γ began to relax 16 of their low structures, and went on with 4, of which 3 had the full settings. A potential also chose some of the relaxations' steps, but every structure here ends on DFT's own forces (at most 0.06 eV/Å, or 0.08 in the other relaxed methods).", "definitions": "A cluster is heaped if an atom sits on top of others, or stands over 1.2 Å above one and clearly further from the slab, so an upright one counts. Any other is called flat, and can be tilted, puckered or even three-dimensional. Either may be a saddle. One under which a bond of the slab has parted counts apart, as reacted. Reactions, alloying and defects weren't searched for. But for their difference, the energies are of the lower of flat and heaped, and a positive binding is a gain.", "known_errors": "This method missed our own marks against measurements. In r²SCAN+rVV10, dimers' binding on metals had a median error of 47% (0.09 eV; always guessing the measured median gives 34%), too strong in 6 of 14, with the right sign in 10 of 11 changes over 0.1 eV. Lone atoms' binding, nearly all on metals, had a median error of 26% (0.53 eV; always guessing the measured median gives 15%), too strong in 21 of 26, with the right sign in 48 of 62 changes over 0.1 eV. Whether the flat cluster of six is the lower gave the observed wetting in 50 of 59 pairs, and wrongly said 'wets' in 9 and 'does not wet' in 0, while guessing that metals alone are wetted gets 50. No nitride, silica or passivated face was among these. A search of twice the effort from another seed, on 25 random pairs of this sort, ended over 0.1 eV lower for 8 of 129 structures and as much higher for 1 (by at most 1.2 eV, or 11% of that one's binding against free atoms). It found 6 forms that the first hadn't, and missed 3. With a denser mesh (and a metal one layer thicker) or a wider sheet, the binding per atom of 12 clusters of four against free atoms moved by at most 0.09 eV (2%). Heaped less flat moved by at most 0.11 eV (10% of its mean size), but for one case whose new search missed the lowest heap, by 2.0 eV.", "doubts": ["Some of these results are doubtful; see the notes after them."], "energies_eV": {"heaped less flat, for the whole cluster (positive if flat is lower)": {"r²SCAN+rVV10": 3.18, "RPBE": 2.66, "PBEsol": 3.14}, "binding per atom, against lone adatoms": {"r²SCAN+rVV10": 1.21, "RPBE": 1.16, "PBEsol": 1.25}, "binding of the last atom, against a lone adatom": {"r²SCAN+rVV10": 2.97, "RPBE": 2.67, "PBEsol": 2.87}, "energy per atom over the bulk metal": {"r²SCAN+rVV10": 2.12, "RPBE": 1.91, "PBEsol": 1.98}, "binding per atom, against free atoms": {"r²SCAN+rVV10": 6.23, "RPBE": 5.74, "PBEsol": 7.16}, "binding against two clusters, of 2 and 2 atoms": {"r²SCAN+rVV10": 4.32, "RPBE": 3.75, "PBEsol": 4.14}}, "agreement_on_the_sign": {"heaped less flat, for the whole cluster (positive if flat is lower)": "all 3 methods agree", "binding per atom, against lone adatoms": "all 3 methods agree"}, "structures_in_r²SCAN+rVV10": {"surface_cell_ang": [[11.02, 0.0], [0.0, 11.02]], "flat": {"shape": "planar", "raised_atoms": 0, "distances_between_neighbours_ang": [2.44, 2.44, 2.44, 2.44, 2.9], "each_atom's_nearest_in_the_slab_ang": ["C 2.04", "C 2.04", "C 1.96", "C 1.96"], "heights_over_the_clean_slab's_highest_atom_but_H_ang": [2.05, 2.05, 1.95, 1.95], "largest_move_of_a_slab_atom_but_H_ang": 0.15, "bader_charge_e": 0.97, "atoms'_Hirshfeld_moments_muB": [0.8, 0.8, 0.3, 0.3], "moment_of_the_cell_muB": 2.3, "work_function_eV": 4.02, "binding_within_the_cluster_lifted_off_and_frozen_eV": 12.47, "binding_of_that_frozen_cluster_to_the_slab_eV": 12.47, "distance_to_its_periodic_image_ang": 7.2, "atoms_from_its_middle_ang": ["W 0.29 -1.42 0.05", "W -0.29 1.42 0.05", "W -1.92 -0.39 -0.05", "W 1.92 0.39 -0.05"], "nearest_slab_atoms_ang": ["C 2.16 0.43 -2.00", "C -2.16 -0.43 -2.00", "C -0.43 2.14 -1.86", "C 0.43 -2.15 -1.86", "Ti 0.00 0.00 -2.18", "Ti -1.74 -2.62 -2.08", "Ti 1.74 2.62 -2.08", "Ti 2.61 -1.75 -2.08", "Ti -2.61 1.75 -2.08", "Ti 4.30 0.87 -2.14", "Ti -4.30 -0.87 -2.14"]}, "heaped": {"shape": "three-dimensional", "raised_atoms": 1, "distances_between_neighbours_ang": [2.4, 2.4, 2.43, 2.43, 2.71, 2.94], "each_atom's_nearest_in_the_slab_ang": ["Ti 4.16", "C 2.07", "C 2.07", "C 1.95"], "heights_over_the_clean_slab's_highest_atom_but_H_ang": [4.02, 2.09, 2.09, 1.98], "largest_move_of_a_slab_atom_but_H_ang": 0.15, "bader_charge_e": 0.85, "atoms'_Hirshfeld_moments_muB": [-0.9, 0.0, 0.1, -0.1], "moment_of_the_cell_muB": -0.9, "work_function_eV": 3.79, "binding_within_the_cluster_lifted_off_and_frozen_eV": 12.33, "binding_of_that_frozen_cluster_to_the_slab_eV": 9.43, "distance_to_its_periodic_image_ang": 8.2, "atoms_from_its_middle_ang": ["W 0.38 0.08 1.47", "W 0.20 1.54 -0.45", "W 0.78 -1.34 -0.46", "W -1.37 -0.27 -0.56"], "nearest_slab_atoms_ang": ["C -1.55 -0.31 -2.50", "C 0.28 2.26 -2.39", "C 1.13 -1.98 -2.39", "Ti 0.75 0.15 -2.67", "Ti -1.97 1.89 -2.59", "Ti -1.09 -2.51 -2.58", "Ti -3.66 -0.73 -2.67", "Ti 3.26 -1.57 -2.65", "Ti 2.42 2.70 -2.65"]}}, "lone_adatom": {"binding_against_the_free_atom_eV": {"r²SCAN+rVV10": 5.02, "RPBE": 4.59, "PBEsol": 5.91}, "in_r²SCAN+rVV10": {"each_atom's_nearest_in_the_slab_ang": ["C 1.92, C 1.92"], "heights_over_the_clean_slab's_highest_atom_but_H_ang": [1.61], "largest_move_of_a_slab_atom_but_H_ang": 0.37, "bader_charge_e": 0.64, "atoms'_Hirshfeld_moments_muB": [0.0], "moment_of_the_cell_muB": 0.0, "work_function_eV": 3.86}}, "free_atom's_unpaired_electrons": {"r²SCAN+rVV10": 6.0, "RPBE": 6.0, "PBEsol": 6.0}, "bulk_metal_cohesive_energy_eV": {"r²SCAN+rVV10": 8.35, "RPBE": 7.65, "PBEsol": 9.14}, "clean_slab_in_r²SCAN+rVV10": {"work_function_eV": 4.5}, "other_runs": "Those of the lone adatom, the clean slab and the other references are in this pair's record of two atoms, and each smaller cluster's in its own.", "notes_on_the_results": {"doubts": ["With 3 W a reacted structure lies lower in r²SCAN+rVV10, so the intact ones that the energies use are only metastable."]}, "run_times": ["relaxations with a learned potential, and not DFT, 5 runs (108 atoms): 2 to 21 s each on one shared H100.", "search for a cluster's structures on the learned potential PET-MAD-S v1.6.0 (108 atoms): 528 s on 8 vCPUs (AMD EPYC).", "search for a cluster's structures on the learned potential PET-OMat-S v1.0.0 (108 atoms): 465 s on 8 vCPUs (AMD EPYC).", "r²SCAN+rVV10 points of a first look at a cluster, in the DFT code, 8 runs (108 atoms): 144 to 449 s each on 16 vCPUs (AMD EPYC, AMD EPYC 9755, Intel Xeon).", "r²SCAN+rVV10 points of a first look at a cluster (first steps chosen on PET-MAD-S v1.6.0, corrected to them), in the DFT code, 6 runs (108 atoms): 146 to 721 s each on 16 vCPUs (AMD EPYC, AMD EPYC 9755, Intel Xeon).", "r²SCAN+rVV10 points of a first look at a cluster (first steps chosen on PET-OMat-S v1.0.0, corrected to them), in the DFT code, 2 runs (108 atoms): 149 to 565 s each on 16 vCPUs (AMD EPYC, Intel Xeon).", "r²SCAN+rVV10 points that relax a cluster (first steps chosen on PET-MAD-S v1.6.0, corrected to them), in the DFT code, 2 runs (108 atoms): 626 to 639 s each on 16 vCPUs (AMD EPYC, Intel Xeon).", "r²SCAN+rVV10 points that relax a cluster, with the search for lower states (first steps chosen on PET-MAD-S v1.6.0, corrected to them), in the DFT code, 3 runs (108 atoms): 666 to 1,402 s each on 32 vCPUs (AMD EPYC 9755, Intel Xeon).", "RPBE points that relax a cluster, with the search for lower states (first steps chosen on PET-MAD-S v1.6.0, corrected to them), in the DFT code, 2 runs (108 atoms): 409 to 771 s each on 32 vCPUs (AMD EPYC).", "PBEsol points that relax a cluster, with the search for lower states (first steps chosen on PET-MAD-S v1.6.0, corrected to them), in the DFT code, 2 runs (108 atoms): 360 to 391 s each on 32 vCPUs (AMD EPYC).", "r²SCAN+rVV10 single points of a cluster lifted off its slab, with the search for lower states, in the DFT code, 2 runs (4 atoms): 473 to 546 s each on 8 vCPUs (AMD EPYC 9755)."]}